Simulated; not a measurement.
{"property": "how strain changes a point defect's energies", "host": "wurtzite ZnO", "formula": "ZnO", "defect": "Li on a site of Zn paired with a vacancy of Zn", "symbol": "Li_Zn–v_Zn", "method": "Plane-wave PAW DFT, in a supercell of 300 sites with one k-point at Γ, Gaussian smearing of 0.01 eV and no symmetry, at 0 K and without vibrations, dispersion or spin–orbit coupling. Each charge starts from its own lowest site, structure and spin, which a search of many sites, rebonded shapes and random moves had found in r²SCAN and HSE06, without strain and with an older build. HSE06 relaxed the atoms to 0.005 eV/Å without strain, and to 0.01 at each strain of the series. DD-r²SCAN and r²SCAN each moved the atoms again, without strain. Each method has its own lattice and elastic constants, and its cutoff's middle is 510 eV in HSE06, 570 eV in DD-r²SCAN and 570 eV in r²SCAN. DD-r²SCAN is a dielectric-dependent global hybrid on r²SCAN, whose 23.1% of exact exchange is the inverse of r²SCAN's optical permittivity. Each relaxed cell was searched for lower electronic states, with an open shell's net spin held. A strained one starts from the unstrained structure and magnetic order, so another form may come lower under strain. Dipoles come from the stress less the perfect supercell's, averaged over the defect's own symmetry. Charged formation energies have Kumagai and Oba's correction, with r²SCAN's static permittivity and its slope in the strain. Their dipoles take the band edge's own slope, in place of the program's estimated offset.", "known_error": "Against measurements, and as a share of their mean size, HSE06 missed the volumes of 12 dopants in Si, Ge, GaAs and diamond by 20% on average, the pressure shifts of 16 levels in Si, Ge, GaAs and InP by 19%, and the traceless dipoles of 6 defects in Si and diamond by 26%, with every clear sign right. Most of those levels' shifts are largely the band's own. No other host was checked, and so no oxide or nitride.", "definitions": "Strain and stress are positive in tension. The conventional cell's a lies along x and its b in the plane of x and y, and tensors are listed as xx, yy, zz, yz, xz and xy. The elastic dipole is minus the formation energy's slope in the strain, with the atoms' chemical potentials fixed. The relaxation volume is that energy's slope in the pressure, where 1 Å³ is 6.24 meV/GPa. It's the crystal's change of volume at a fixed number of sites. An atom's listed neighbours are only its nearest, and may leave out bonds that are over about a tenth longer. So these volumes and the series leave out the new site that a vacancy's atom may take elsewhere, which its formation volume and enthalpy would include. A charged defect's values depend on where its electrons go, and have the Fermi level tied to the valence band's top unless they name the conduction band. Where a strain splits either edge, dipoles and slopes take its mean, while the series takes the highest valence state and the lowest conduction one. Under biaxial strain the crystal is a film on the named plane with a free face, and under uniaxial stress a bar along the named direction with free sides, both by linear elasticity. Slopes are for the printed orientation under each equivalent plane or direction. The series takes at each sign the one that lowers the energy most, as if the defect could turn. Each charge is oriented and turned by itself, so the difference of two charges' printed slopes needn't be a level's. The values hold only for the printed form and its copies under the host's symmetry. Any form on an unlike site or along an unlike bond (basal instead of along c, or the reverse) wasn't strained, though it can lie close in energy and have slopes of the other sign.", "notes": ["At the charge -3: In the search this pair lay above its separated parts at every Fermi level, so it isn't bound, and would last only while they can't move.", "By the search it can also take the charge 0 and +1, at which it wasn't strained.", "In HSE06 the correction for the charge's images gives +4 Å³ of the relaxation volume of the charge -3, which is less sure for that."], "host_crystal": {"space_group": "P6_3mc", "a_b_c_Å": {"HSE06": [3.249, 3.249, 5.221], "DD-r²SCAN": [3.226, 3.226, 5.176], "r²SCAN": [3.236, 3.236, 5.211]}, "volume_per_atom_Å3": {"HSE06": 11.94, "DD-r²SCAN": 11.66, "r²SCAN": 11.81}, "bulk_modulus_GPa": {"HSE06": 145, "DD-r²SCAN": 158, "r²SCAN": 150}, "elastic_constants_in_HSE06_GPa": {"C11": 213, "C12": 121, "C13": 105, "C33": 219, "C44": 43, "C66": 46}, "band_gap_eV": {"HSE06": 2.52, "DD-r²SCAN": 3.41, "r²SCAN": 1.26}, "gap_under_pressure_meV_per_GPa": {"HSE06": 16.1, "DD-r²SCAN": 15.4, "r²SCAN": 10.3}, "dipole_to_add_per_unit_charge_for_the_conduction_band_in_HSE06_eV": [1.6, 1.6, 3.6, 0.0, 0.0, 0.0]}, "states": [{"charge": -1, "net_spin_μB": 2, "structure_in_HSE06": {"point_group_within_0.04_Å": "1", "in_words": "One Li has 4 O at 1.94 to 2.01 Å, and lies on a site of Zn, which in the perfect crystal has 4 neighbours at a mean 1.98 Å. A site of Zn, which in the perfect crystal has 4 neighbours at a mean 1.98 Å, is empty, with 4 O at 2.11 to 2.29 Å from its middle. The host's other largest moves are O by 0.31 Å. The largest moments, in μB, are 0.87 on O and 0.83 on O.", "nearest_atoms_Å": ["Li -1.67 0.04 0.04", "O -1.60 -0.03 1.97", "O -1.60 1.85 -0.67", "O -3.20 -0.98 -0.67", "O -0.22 -1.10 -0.76", "O 3.40 -1.03 -0.72", "O 1.66 -0.02 2.15", "O 1.67 2.12 -0.76"]}, "Bader_charges_and_volumes_in_HSE06": "Li +0.89 e and 3.0 Å³; the perfect host's O -1.31 e and 13.4 Å³; the perfect host's Zn +1.31 e and 10.4 Å³", "elastic_dipole_eV": {"HSE06": [0.9, 0.8, 1.5, 0.3, -0.2, 0.1], "DD-r²SCAN": [0.6, 0.5, 0.9, 0.3, -0.3, 0.0], "r²SCAN": [-3.7, -4.4, -3.4, 0.0, -0.2, 0.5]}, "relaxation_volume_Å3": {"HSE06": 1.2, "DD-r²SCAN": 0.7, "r²SCAN": -4.1}, "relaxation_volume_with_the_Fermi_level_at_the_conduction_band_Å3": {"HSE06": -1.4, "DD-r²SCAN": -1.8, "r²SCAN": -5.8}, "slopes_of_the_formation_energy": {"meV_per_%_of_biaxial_strain": {"(0 0 1)": {"HSE06": -3, "DD-r²SCAN": -2, "r²SCAN": 47}}, "meV_per_%_of_strain_under_uniaxial_stress": {"[1 0 0], [1 1 0]": {"HSE06": -1, "DD-r²SCAN": -1, "r²SCAN": 8}, "[0 1 0]": {"HSE06": 0, "DD-r²SCAN": 0, "r²SCAN": 21}}}}, {"charge": -2, "net_spin_μB": 1, "structure_in_HSE06": {"point_group_within_0.04_Å": "1", "in_words": "One Li has 4 O at 1.94 to 2.00 Å, and lies on a site of Zn, which in the perfect crystal has 4 neighbours at a mean 1.98 Å. A site of Zn, which in the perfect crystal has 4 neighbours at a mean 1.98 Å, is empty, with 4 O at 2.17 to 2.32 Å from its middle. The host's other largest moves are O by 0.33 Å and O by 0.33 Å. The largest moments, in μB, are 0.87 on O.", "nearest_atoms_Å": ["Li -1.67 0.04 0.03", "O -1.60 1.86 -0.66", "O -1.61 -0.04 1.97", "O -3.21 -0.99 -0.66", "O -0.24 -1.11 -0.76", "O 3.44 -1.09 -0.73", "O 1.66 2.02 -0.73", "O 1.66 -0.06 2.29"]}, "Bader_charges_and_volumes_in_HSE06": "Li +0.89 e and 3.0 Å³", "elastic_dipole_eV": {"HSE06": [0.2, -0.1, 0.5, 0.1, -0.1, -0.3], "DD-r²SCAN": [-0.3, -0.8, -0.5, 0.1, -0.2, -0.3], "r²SCAN": [-3.2, -3.2, -2.8, 0.0, -0.1, -0.4]}, "relaxation_volume_Å3": {"HSE06": 0.2, "DD-r²SCAN": -0.6, "r²SCAN": -3.3}, "relaxation_volume_with_the_Fermi_level_at_the_conduction_band_Å3": {"HSE06": -5.0, "DD-r²SCAN": -5.5, "r²SCAN": -6.6}, "slopes_of_the_formation_energy": {"meV_per_%_of_biaxial_strain": {"(0 0 1)": {"HSE06": 5, "DD-r²SCAN": 6, "r²SCAN": 35}}, "meV_per_%_of_strain_under_uniaxial_stress": {"[1 0 0], [0 1 0]": {"HSE06": -1, "DD-r²SCAN": -1, "r²SCAN": 7}, "[1 1 0]": {"HSE06": 6, "DD-r²SCAN": 7, "r²SCAN": 14}}}}, {"charge": -3, "net_spin_μB": 0, "structure_in_HSE06": {"point_group_within_0.1_Å": "m", "in_words": "One Li has 4 O at 1.87 to 2.05 Å, and lies on a site of Zn, which in the perfect crystal has 4 neighbours at a mean 1.98 Å. A site of Zn, which in the perfect crystal has 4 neighbours at a mean 1.98 Å, is empty, with 3 O at 2.23 to 2.25 Å and 1 O at 2.58 Å from its middle. The host's other largest moves are O by 0.60 Å and Zn by 0.45 Å.", "nearest_atoms_Å": ["Li 0.00 -0.95 1.31", "O 0.00 0.92 1.28", "O -1.66 -1.88 0.67", "O 1.66 -1.88 0.67", "O 0.00 -1.03 3.36", "O 1.82 2.01 -2.03", "O -1.82 2.01 -2.03", "O 0.00 -1.16 -2.07", "Zn 0.00 0.91 3.46"]}, "Bader_charges_and_volumes_in_HSE06": "Li +0.89 e and 3.1 Å³", "elastic_dipole_eV": {"HSE06": [1.6, 1.5, 1.2, -0.6, 0.0, 0.0], "DD-r²SCAN": [0.7, 0.7, -0.2, -0.7, 0.0, 0.0], "r²SCAN": [-1.1, -1.2, -2.1, -0.6, 0.0, 0.0]}, "relaxation_volume_Å3": {"HSE06": 1.6, "DD-r²SCAN": 0.4, "r²SCAN": -1.6}, "relaxation_volume_with_the_Fermi_level_at_the_conduction_band_Å3": {"HSE06": -6.2, "DD-r²SCAN": -7.0, "r²SCAN": -6.5}, "slopes_of_the_formation_energy": {"meV_per_%_of_biaxial_strain": {"(0 0 1)": {"HSE06": -19, "DD-r²SCAN": -16, "r²SCAN": 1}}, "meV_per_%_of_strain_under_uniaxial_stress": {"[1 0 0], [1 1 0], [0 1 0]": {"HSE06": -5, "DD-r²SCAN": -4, "r²SCAN": 0}}}}], "levels": [{"transition": "(-1/-2)", "above_the_valence_band_eV": {"HSE06": 1.11, "DD-r²SCAN": 1.6, "r²SCAN": 0.56}, "growth_of_its_distance_from_the_valence_band_meV_per_GPa": {"HSE06": -6, "DD-r²SCAN": -8, "r²SCAN": 5}, "growth_of_its_distance_from_the_conduction_band_meV_per_GPa": {"HSE06": 22, "DD-r²SCAN": 23, "r²SCAN": 5}}, {"transition": "(-2/-3)", "notes": ["These charges' lowest forms are different centres, on unlike sites, along unlike axes or with their parts exchanged. So this level and its shifts hold only if the defect can move from one to the other."], "above_the_valence_band_eV": {"HSE06": 2.03, "DD-r²SCAN": 2.57, "r²SCAN": 1.13}, "growth_of_its_distance_from_the_valence_band_meV_per_GPa": {"HSE06": 8, "DD-r²SCAN": 6, "r²SCAN": 10}, "growth_of_its_distance_from_the_conduction_band_meV_per_GPa": {"HSE06": 8, "DD-r²SCAN": 10, "r²SCAN": 0}}], "agreement_of_the_methods": "Each of the defect's volumes and slopes has 3 methods. Of the 15 that aren't close to zero, they differ on the sign of 7 (the volume of the charge -1, the biaxial slope for the charge -1 on (0 0 1), the volume of the charge -2 and the volume of the charge -3, among others), and their range is a median 99% of the largest size. They differ on the order of the charges' volumes.", "series_in_HSE06": {"hydrostatic_pressure": {"volume_change_%": [-1.5, 0.0, 1.5], "pressure_GPa": [2.25, 0.0, -2.1], "band_gap_eV": [2.559, 2.524, 2.489], "charge_-1": {"change_in_formation_energy_meV": [3, 0, -29], "mean_distance_from_Li_to_its_4_nearest_O_Å": [1.943, 1.964, 1.985], "mean_distance_from_an_empty_site_of_Zn_to_its_neighbours_Å": [2.17, 2.215, 2.259]}, "charge_-2": {"change_in_formation_energy_meV": [-11, 0, -15], "mean_distance_from_Li_to_its_4_nearest_O_Å": [1.945, 1.966, 1.987], "mean_distance_from_an_empty_site_of_Zn_to_its_neighbours_Å": [2.2, 2.246, 2.289]}, "charge_-3": {"change_in_formation_energy_meV": [3, 0, -32], "mean_distance_from_Li_to_its_4_nearest_O_Å": [1.961, 1.982, 2.005], "mean_distance_from_an_empty_site_of_Zn_to_its_neighbours_Å": [2.279, 2.32, 2.36]}, "(-1/-2)_above_the_valence_band_eV": [1.1, 1.114, 1.129], "(-2/-3)_between_different_centres_above_the_valence_band_eV": [2.046, 2.031, 2.014]}, "biaxial_strain_on_(0 0 1)": {"strain_%": [-2.0, -1.0, 0.0, 1.0, 2.0], "stress_GPa": [-4.88, -2.39, 0.0, 2.27, 4.43], "volume_change_per_unit_strain": 1.04, "band_gap_eV": [2.508, 2.519, 2.524, 2.523, 2.516], "rise_of_the_valence_top_beyond_its_mean_slope_meV": [2, 1, 0, 1, 3], "charge_-1": {"change_in_formation_energy_meV": [-57, -12, 0, -19, -67], "mean_distance_from_Li_to_its_4_nearest_O_Å": [1.939, 1.951, 1.964, 1.978, 1.993], "mean_distance_from_an_empty_site_of_Zn_to_its_neighbours_Å": [2.14, 2.178, 2.215, 2.254, 2.292]}, "charge_-2": {"change_in_formation_energy_meV": [-70, -18, 0, -14, -58], "mean_distance_from_Li_to_its_4_nearest_O_Å": [1.94, 1.953, 1.966, 1.98, 1.995], "mean_distance_from_an_empty_site_of_Zn_to_its_neighbours_Å": [2.169, 2.207, 2.246, 2.285, 2.323]}, "charge_-3": {"change_in_formation_energy_meV": [-29, 1, 0, -34, -98], "mean_distance_from_Li_to_its_4_nearest_O_Å": [1.945, 1.963, 1.982, 2.003, 2.026], "mean_distance_from_an_empty_site_of_Zn_to_its_neighbours_Å": [2.273, 2.296, 2.32, 2.345, 2.372]}, "(-1/-2)_above_the_valence_band_eV": [1.101, 1.107, 1.114, 1.119, 1.123], "(-2/-3)_between_different_centres_above_the_valence_band_eV": [2.072, 2.051, 2.031, 2.011, 1.991]}, "uniaxial_stress_along_[1 0 0]_unless_another_is_named": {"strain_%": [-1.0, 0.0, 1.0], "stress_GPa": [-1.33, 0.0, 1.3], "volume_change_per_unit_strain": 0.29, "band_gap_eV": [2.506, 2.524, 2.507], "rise_of_the_valence_top_beyond_its_mean_slope_meV": [17, 0, 16], "charge_-1": {"direction": ["[0 1 0]", null, "[1 0 0]"], "change_in_formation_energy_meV": [-21, 0, -21], "mean_distance_from_Li_to_its_4_nearest_O_Å": [1.959, 1.964, 1.966], "mean_distance_from_an_empty_site_of_Zn_to_its_neighbours_Å": [2.206, 2.215, 2.224]}, "charge_-2": {"direction": ["[1 1 0]", null, "[1 0 0]"], "change_in_formation_energy_meV": [-44, 0, -38], "mean_distance_from_Li_to_its_4_nearest_O_Å": [1.962, 1.966, 1.968], "mean_distance_from_an_empty_site_of_Zn_to_its_neighbours_Å": [2.233, 2.246, 2.258]}, "charge_-3": {"direction": ["[1 1 0]", null, "[1 0 0]"], "change_in_formation_energy_meV": [-51, 0, -59], "mean_distance_from_Li_to_its_4_nearest_O_Å": [1.978, 1.982, 1.989], "mean_distance_from_an_empty_site_of_Zn_to_its_neighbours_Å": [2.314, 2.32, 2.328]}, "(-1/-2)_above_the_valence_band_eV": [1.091, 1.114, 1.097], "(-2/-3)_between_different_centres_above_the_valence_band_eV": [2.024, 2.031, 2.011]}}, "run_times": ["HSE06 relaxation and search for lower states of the perfect supercell, in the DFT code (300 atoms): 42 s on one H200.", "HSE06 relaxation and search for lower states, in the DFT code, 3 runs (299 atoms): 51 to 69 s each on one H100.", "HSE06 relaxations and searches for lower states under strain of the perfect supercell, in the DFT code, 5 runs (300 atoms): 83 to 149 s each on one H200.", "HSE06 relaxations and searches for lower states under strain, in the DFT code, 3 runs (299 atoms): 336 to 416 s each on one H100.", "DD-r²SCAN relaxation and search for lower states of the perfect supercell, in the DFT code (300 atoms): 66 s on one H200.", "DD-r²SCAN relaxation and search for lower states, in the DFT code, 3 runs (299 atoms): 75 to 101 s each on one H100.", "r²SCAN relaxation and search for lower states of the perfect supercell, in the DFT code (300 atoms): 86 s on 32 vCPUs (AMD EPYC).", "r²SCAN relaxation and search for lower states, in the DFT code, 3 runs (299 atoms): 177 to 799 s each on 32 vCPUs (Intel Xeon)."]}